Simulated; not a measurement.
{"series": "Adsorption of N2H4 on layered materials", "what_changes": "the material", "about": "These values are gathered from the members' own records, and the series may have further members that aren't given here. A pair of members is compared in the methods that have both. The methods disagree on it if two put it in opposite orders, each by more than any stated margin, and it's otherwise too close to tell if one is within that margin. Signs are counted likewise. A percentage is null where the mean size is within the margin. Agreement between methods doesn't show that they're right.", "quantities": [{"quantity": "adsorption energy, in eV", "methods_and_checks": ["Plane-wave PAW DFT, with one adsorbate in a periodic slab's cell. A learned potential proposed the poses, r²SCAN+rVV10 relaxed the best, and the other functionals took its lowest structure, which they relaxed again on metals and left as it was elsewhere, so another form may be lower in them. Each value is for the lowest structure found in which the adsorbate stays whole, counted from the clean slab and the free adsorbate, and is negative for binding. A member that reacted in every start, or in effect in its lowest structure, is missing. Reactions weren't searched for and no barrier was calculated, so a member with no remark on a lower product may be only metastable too. Members can also differ in their cell, as each one's coverage shows, and unlike surfaces in their slab's thickness and in how fully they're ended."], "members": [{"member": "a free sheet of graphene", "note": "0.8 per nm²; no bond to the surface", "r²SCAN+rVV10": -0.23, "rev-vdW-DF2": -0.21, "RPBE-D3": -0.23}, {"member": "a free monolayer of h-BN", "note": "0.7 per nm²; no bond to the surface; its class is unchecked against measurements", "r²SCAN+rVV10": -0.24, "rev-vdW-DF2": -0.21, "RPBE-D3": -0.22, "HSE06-D3": -0.22, "ωB97M-V": -0.25}, {"member": "a free monolayer of MoS₂", "note": "0.7 per nm²; no bond to the surface; its class is unchecked against measurements", "r²SCAN+rVV10": -0.28, "rev-vdW-DF2": -0.26, "RPBE-D3": -0.26, "HSE06-D3": -0.31, "ωB97M-V": -0.28}, {"member": "a free monolayer of WS₂", "note": "0.7 per nm²; no bond to the surface; its class is unchecked against measurements", "r²SCAN+rVV10": -0.27, "rev-vdW-DF2": -0.25, "RPBE-D3": -0.27, "HSE06-D3": -0.32, "ωB97M-V": -0.28}, {"member": "a free monolayer of WSe₂", "note": "0.7 per nm²; no bond to the surface; its class is unchecked against measurements", "r²SCAN+rVV10": -0.27, "rev-vdW-DF2": -0.24, "RPBE-D3": -0.28, "HSE06-D3": -0.33, "ωB97M-V": -0.29}], "agreement": {"margin": 0.05, "all methods": {"on_each_member's_sign": {"agree": 5, "disagree": 0}, "on_each_pair's_order": {"agree": 0, "disagree": 0, "too_close_to_tell": 10}}, "rev-vdW-DF2 against r²SCAN+rVV10": {"on_each_member's_sign": {"agree": 5, "disagree": 0}, "on_each_pair's_order": {"agree": 0, "disagree": 0, "too_close_to_tell": 10}, "mean_difference": 0.024, "mean_absolute_difference_as_percent_of_the_mean_size": 9.3, "mean_absolute_difference_in_changes_between_members_as_percent_of_their_mean_size": null}, "RPBE-D3 against r²SCAN+rVV10": {"on_each_member's_sign": {"agree": 5, "disagree": 0}, "on_each_pair's_order": {"agree": 0, "disagree": 0, "too_close_to_tell": 10}, "mean_difference": 0.006, "mean_absolute_difference_as_percent_of_the_mean_size": 3.9, "mean_absolute_difference_in_changes_between_members_as_percent_of_their_mean_size": null}, "HSE06-D3 against r²SCAN+rVV10": {"on_each_member's_sign": {"agree": 4, "disagree": 0}, "on_each_pair's_order": {"agree": 0, "disagree": 0, "too_close_to_tell": 6}, "mean_difference": -0.03, "mean_absolute_difference_as_percent_of_the_mean_size": 15.1, "mean_absolute_difference_in_changes_between_members_as_percent_of_their_mean_size": null}, "ωB97M-V against r²SCAN+rVV10": {"on_each_member's_sign": {"agree": 4, "disagree": 0}, "on_each_pair's_order": {"agree": 0, "disagree": 0, "too_close_to_tell": 6}, "mean_difference": -0.01, "mean_absolute_difference_as_percent_of_the_mean_size": 3.8, "mean_absolute_difference_in_changes_between_members_as_percent_of_their_mean_size": null}}}]}